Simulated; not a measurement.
{"film": "amorphous In–Zn oxide (In:Zn = 1:2)", "defect": "one added F", "series": "Added F atoms in amorphous In–Zn oxide (In:Zn = 1:2), from site to site", "method": "Plane-wave PAW DFT in our DFT code, at the one k-point (¼, ¼, ¼) and at the film's own fixed lattice. r²SCAN found the structures, with the middle of a smooth cutoff at 330 eV in the searches and then at 540 eV. HSE06, DD-PBE0 and HISS are single points at those structures, at 510 eV. DD-PBE0 has 1/ε∞ = 0.249 of exact exchange, by the film's calculated ε∞, and HISS is a double range-separated hybrid. An even number of electrons was relaxed without spin, and then tested for a lower magnetic state in r²SCAN, but not in the hybrids. \"HSE06, relaxed\" is no single point, but has each structure converged again in HSE06. At each charge DFT relaxed starting structures about the site. Where a first round of those gave a form of the wanted sort, with an even number of electrons, a learned potential proposed more. The lowest form of that sort was taken, which needn't be the lowest in the cell. Where hops were searched, it then settled, step by step, into any lower minimum that it reaches with its charge kept, either over less than 0.2 eV or, if that minimum is no hop away, by a way no higher than its lowest hop. The film wasn't annealed about it. Only the ion F⁻ was searched, between the film's atoms or in the place of an O that it pushes out. The first starts lay within about 3.5 Å of the chosen O, and were followed wherever they relaxed to. A hop moves the defect by over 1.5 Å, or changes which anions are bonded to each other. It keeps its charge all the way, and in r²SCAN has a barrier back of at least 0.15 eV. Ways on which the charge leaves for a band weren't aimed at, and don't count. A move of under 2.5 Å counts only if the ion both loses a metal and gains one. Changing places with an O was hardly searched. A hop may only cross the void that it's in, and leaving that can take several times as much, so the lowest doesn't show how mobile it is. A hop's barrier is r²SCAN's highest saddle over the start, with no zero-point energy or correction for images. Where it has several, those within 0.1 eV of that one were tested too, and some lower ones, as where its prefactor is large. Its rate adds the waiting time over any of them that lengthens the wait by a quarter or more in some method. An untested one may still be the slowest. A rate is along that one way, and counts no time in any minimum but the start. A hop's end may fall further. A single hop may be undone, so these aren't the activation energies of diffusion. Climbing-image nudged elastic bands (NEBs) ran towards the likeliest neighbouring minima. A saddle was sought at each hump, and any that converged was relaxed down both sides, until saddles, or NEBs with no hump, joined the two ends, or a few rounds had run. The lowest hops found are given, with each sort of end in turn. Rates are from harmonic transition-state theory with quantum modes and no thermal expansion, times Skodje and Truhlar's tunnelling factor for a parabolic barrier. A prefactor is one saddle's rate divided by exp(−barrier/kT), so it includes the zero-point energy, which the barrier leaves out. Every method's rate has r²SCAN's prefactor, in which any other mode within 15 cm⁻¹ of zero counts as 15. The modes are the whole cell's, at the lower cutoff. Structures and charges are r²SCAN's. A way that was still unjoined after a few rounds of NEBs was dropped, unless those put it under every joined hop, in which case more were run. In, Ga and Zn count as bonded to O, F or N within 2.65, 2.35 and 2.5 Å, and to Cl within 0.35 more. Two anions are bonded within 2.1 Å, or 2.3 with Cl. A metal's count of O leaves out an added O₂. Its bond to O is broken or made if it passes that length by 0.15 Å on both sides.", "film's_making": "The film is modelled by 7 cubic, periodic and stoichiometric cells of 156 atoms, with no surface and no hydrogen of their own. A learned potential cooled each from a melt, at 10 K/ps from 1,900 to 700 K, at no pressure. 1 more of this film's cells was dropped for beginning to crystallise. r²SCAN relaxed the cells to zero pressure, though a cube keeps a shear stress of about 1 GPa, and aged them: it put a vacancy (neutral, and +2) or a proton at each O, or a hydride beside each metal atom, relaxed, undid that and relaxed again, and kept any form that was over 0.04 eV lower with no O–O or metal–metal bond. A wider search can still find lower ones. A sputtered or ALD film isn't made so, and its structure may differ.", "known_errors": "At 14 sites of seven such defects in two compositions, r²SCAN's search was repeated with about twice the starts and paths. Two, of F and Cl in an O's place, found lower starts and hadn't ended. Of the others' 14 lowest barriers, eight stayed within 0.05 eV, and six fell, by 3 to 23%, so a lower hop is often missed. Converged again in cells four times as large, in r²SCAN at the lower cutoff, 13 barriers moved by 0.06 eV (root mean square; 4% of their mean), and one of them by about 20%. Another, which moves 26 atoms, didn't converge there. At the same structures, 94 r²SCAN barriers, none of them O₂'s, differed in VASP by 0.05 eV (root mean square; 4% of their mean), and the oxide ion's by 9%. Against the RPA at the same structures, 131 barriers of F, Cl, N₂ and the oxide ion differed by 8% in r²SCAN, 4% in HSE06, 5% in DD-PBE0 and 14% in HISS (root mean squares, over their mean of 1.3 eV). These defects' prefactors weren't tested, and nor was the harmonic approximation.", "lab_check": "We know of no measured barrier or rate that is surely this defect's, so these values are unchecked.", "cell": {"atoms": "In24 Zn48 O84", "side_Å": 12.61, "film's_density_g/cm³": 6.17}, "site": "cell 6, site 130, an O that was chosen at random, apart from its cell's others", "charges": [{"charge": "−1", "start": {"it_is": "a fluoride ion", "its_anions": [{"atom": "F", "its_metals_(and_how_many_O_each_has)": "In at 2.19 Å (4 O), In at 2.34 Å (5 O)", "Bader_charge_e": -0.81}]}, "search": "21 relaxations at neighbouring places, 24 NEBs and 24 saddles, some of which may be the same", "hops": [{"hop": "F moves to another place", "its_move_Å": 4.23, "its_metals": {"kept": "none", "lost": "In2", "gained": "In2Zn"}, "saddles_on_the_way": 2, "film's_change": {"furthest_move": "F by 4.23 Å", "move_over_0.5_Å": "1 F, 5 O, 1 Zn and 1 In", "bonds_broken": "2 In–O and 3 Zn–O", "bonds_made": "2 In–O"}, "saddle": {"its_unstable_mode_moves_most": "F", "its_anions": [{"atom": "F", "its_metals_(and_how_many_O_each_has)": "In at 2.15 Å (5 O), In at 2.16 Å (4 O), Zn at 2.31 Å (3 O)", "Bader_charge_e": -0.81}], "atoms_within_3.5_Å_of_the_moving_F_xyz": "F 0.00 0.00 0.00; In -1.48 1.54 -0.21; In 0.73 -1.56 1.31; Zn 1.77 -0.26 -1.46; O 1.34 -1.90 -0.64; O -1.36 1.28 1.86; O 0.26 2.40 -1.21; O -1.87 0.88 -2.19; In -1.10 -1.15 -2.72; O 0.64 -0.12 -3.11; O -2.28 -1.92 -1.22; O 0.71 -0.49 3.14; Zn -2.09 -2.61 0.57", "imaginary_wavenumber_cm⁻¹": 88}, "end": {"it_is": "a fluoride ion", "its_anions": [{"atom": "F", "its_metals_(and_how_many_O_each_has)": "In at 2.14 Å (4 O), Zn at 2.15 Å (4 O), In at 2.20 Å (5 O)", "Bader_charge_e": -0.8}]}, "end_over_the_start_eV": {"r²SCAN": 0.9, "HSE06": 0.85, "DD-PBE0": 0.84, "HISS": 0.75, "HSE06, relaxed": 0.84}, "barrier_eV": {"r²SCAN": 1.43, "HSE06": 1.42, "DD-PBE0": 1.42, "HISS": 1.37, "HSE06, relaxed": 1.39}, "barrier's_range_across_methods": {"eV": 0.06, "percent_of_their_mean": 4}, "zero-point_change_eV": 0.03, "rates": {"100 °C": {"prefactor_THz": 4.1, "log10_of_the_rate_per_second": {"r²SCAN": -6.8, "HSE06": -6.6, "DD-PBE0": -6.6, "HISS": -6.0, "HSE06, relaxed": -6.2}, "range_in_decades": 0.8}, "250 °C": {"prefactor_THz": 4.9, "log10_of_the_rate_per_second": {"r²SCAN": -1.1, "HSE06": -1.0, "DD-PBE0": -1.0, "HISS": -0.6, "HSE06, relaxed": -0.7}, "range_in_decades": 0.6}, "400 °C": {"prefactor_THz": 5.3, "log10_of_the_rate_per_second": {"r²SCAN": 2.0, "HSE06": 2.1, "DD-PBE0": 2.1, "HISS": 2.4, "HSE06, relaxed": 2.3}, "range_in_decades": 0.4}}}, {"hop": "F moves to another place", "its_move_Å": 3.38, "its_metals": {"kept": "In", "lost": "In", "gained": "InZn"}, "saddles_on_the_way": 2, "film's_change": {"furthest_move": "F by 3.38 Å", "move_over_0.5_Å": "1 F, 3 O, 1 Zn and 1 In", "bonds_broken": "2 Zn–O", "bonds_made": "1 In–O"}, "saddle": {"its_unstable_mode_moves_most": "O", "its_anions": [{"atom": "F", "its_metals_(and_how_many_O_each_has)": "In at 2.08 Å (4 O), Zn at 2.37 Å (5 O), In at 2.47 Å (5 O)", "Bader_charge_e": -0.81}], "moving_O's_metals": "Zn at 2.02 Å (4 O), In at 2.05 Å (5 O), In at 2.13 Å (5 O), In at 2.64 Å (6 O)", "atoms_within_3.5_Å_of_the_moving_O_xyz": "O 0.00 0.00 0.00; Zn 1.69 -0.09 -1.11; In -1.44 1.46 0.11; In 0.77 -1.32 1.49; O 1.59 -1.84 -0.36; In -0.94 -1.04 -2.24; F 0.44 2.57 -1.06; O -1.79 1.04 -1.94; O -1.27 1.30 2.20; O 0.72 -0.01 -2.91; O -2.27 -1.88 -0.94; Zn -2.00 -2.54 0.86", "imaginary_wavenumber_cm⁻¹": 71}, "end": {"it_is": "a fluoride ion", "its_anions": [{"atom": "F", "its_metals_(and_how_many_O_each_has)": "Zn at 2.08 Å (5 O), In at 2.13 Å (5 O), In at 2.50 Å (4 O)", "Bader_charge_e": -0.81}]}, "end_over_the_start_eV": {"r²SCAN": 0.97, "HSE06": 1.02, "DD-PBE0": 1.02, "HISS": 1.09, "HSE06, relaxed": 1.01}, "barrier_eV": {"r²SCAN": 1.51, "HSE06": 1.51, "DD-PBE0": 1.51, "HISS": 1.47, "HSE06, relaxed": 1.5}, "barrier's_range_across_methods": {"eV": 0.04, "percent_of_their_mean": 2}, "zero-point_change_eV": 0.03, "rates": {"100 °C": {"prefactor_THz": 2.8, "log10_of_the_rate_per_second": {"r²SCAN": -7.9, "HSE06": -7.9, "DD-PBE0": -7.9, "HISS": -7.4, "HSE06, relaxed": -7.8}, "range_in_decades": 0.5}, "250 °C": {"prefactor_THz": 3.3, "log10_of_the_rate_per_second": {"r²SCAN": -2.0, "HSE06": -2.0, "DD-PBE0": -2.0, "HISS": -1.7, "HSE06, relaxed": -1.9}, "range_in_decades": 0.3}, "400 °C": {"prefactor_THz": 3.6, "log10_of_the_rate_per_second": {"r²SCAN": 1.3, "HSE06": 1.3, "DD-PBE0": 1.3, "HISS": 1.5, "HSE06, relaxed": 1.4}, "range_in_decades": 0.3}}}], "barriers_of_the_other_hops_that_were_found,_in_r²SCAN_at_the_lower_cutoff_eV": [1.69, 1.77, 1.81, 2.3, 2.34], "notes": ["The search also has a saddle that r²SCAN converged from a structure to which HSE06 had carried a higher one."]}], "note_on_the_runs": "A run of rough relaxations has up to four, with the time of all and the steps of the longest.", "run_times": ["rough r²SCAN relaxations of a search, in our DFT code, 6 runs (157 atoms): 515 to 1,873 s each on 4 vCPUs (AMD EPYC 9755, Intel Xeon).", "rough r²SCAN bands, with their saddles and descents, in our DFT code, 24 runs (157 atoms): 176 to 3,691 s each on 4 vCPUs (AMD EPYC, AMD EPYC 9755, Intel Xeon).", "r²SCAN saddle search and single point, in our DFT code, 3 runs (157 atoms): 187 to 347 s each on 8 vCPUs (AMD EPYC, AMD EPYC 9755).", "HSE06 saddle search and single point, in our DFT code, 3 runs (157 atoms): 37 to 57 s each on one H100.", "a rough r²SCAN saddle and its descents, in our DFT code (157 atoms): 572 s on 4 vCPUs (AMD EPYC).", "single points in HSE06, DD-PBE0, HISS, with the search for lower states, in our DFT code, 4 runs (157 atoms): 36 to 46 s each on one H100.", "r²SCAN relaxation and single point, in our DFT code, 2 runs (157 atoms): 189 to 262 s each on 8 vCPUs (AMD EPYC 9755).", "HSE06 relaxation and single point, in our DFT code, 2 runs (157 atoms): 23 to 25 s each on one H100.", "the whole cell's rough r²SCAN force constants, by finite differences, in our DFT code, 4 runs (157 atoms): 174 to 183 s each on one H100.", "single points in r²SCAN, HSE06, DD-PBE0, HISS, with the search for lower states, in our DFT code, 2 runs (157 atoms): 43 to 46 s each on one H100."]}